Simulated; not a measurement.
{"material": "P6₃mc InN(10-10) on P4₂/mnm MgF₂(101)", "family": "junctions of semiconductors and insulators", "design": {"substrate": "MgF2", "film": "InN", "fit": 1}, "method": "One abrupt interface between two stoichiometric slabs in vacuum, at 0 K, with the film strained to the substrate. Indices are on the axes of each space group's standard setting. Each crystal was relaxed beforehand in r²SCAN+rVV10 in VASP. The learned potential PET-MAD ranked its faces and endings, and with D3 chose the arrangement, and but for magnetic metals and some other magnets set the film's thinning and inner displacements and each slab's far face, which DFT holds as they are. r²SCAN+rVV10 in our DFT code (PAW, 480 eV, dipole correction) relaxed up to 6 Å on each side of the interface, and the same atoms of each slab alone, for up to three pairs of endings. The values are those of the pair with the highest work of separation less the cost of its two cuts, which is the potential's less what the bare slabs gain in DFT. Band edges are those of the unstrained bulk crystals in HSE06, plus any spin–orbit shift from r²SCAN in VASP, lined up by the atoms' potentials in each slab's middle, and followed to the interface along any field there.", "check_against_measurements": {"summary": "The valence offsets were compared with published measurements on 103 pairs, whatever face was measured, and the conduction offsets on 40, many of them derived from measured gaps. They were 0.91 and 0.93 eV off (root mean square). Half of the valence offsets were within 0.38 eV, but 19 missed by over 1 eV, and the worst by 3.9 eV. Sorted afterwards, those with a face that is said to be made neutral by a partly filled plane, or with a warning of a field, did no better than predicting no change, and those with a gap of over 6 eV were about 1.2 eV off. The work and the dipole are unchecked. About a fifth of the library was added after this comparison: most of its magnets, ordered alloys and semimetals, every crystal of over 24 atoms, and those with Pr, Nd or a noble gas.", "properties": {"valence offset": {"bar": "missed, with a mean error in a change of 0.92 eV, against a bar of 0.35 and 1.76 for predicting no change", "least_change_taken_as_resolved": "0.95 eV"}, "conduction offset": {"bar": "missed, with a mean error in a change of 0.70 eV, against a bar of 0.35 and 1.42 for predicting no change", "least_change_taken_as_resolved": "0.95 eV"}}}, "warnings": ["Nothing tests how far the two crystals would react in time, or whether this interface could be grown. Other faces, endings or oxygen contents can give very different values."], "caution": "Some of these results are doubtful; see the notes after them.", "substrate": {"formula": "MgF2", "space_group": "P4_2/mnm", "lattice_lengths_A": [4.586, 4.586, 3.027], "face": "(101)", "cells_in_the_ending": 1, "outer_planes_before_relaxing": "F₂, Mg₂ at 0.8 Å, F₂ at 1.5 Å, F₂ at 2.5 Å", "on_the_relaxed_bare_face": "each element's outermost atom lies at a depth of 0.0 Å for F and 0.8 Å for Mg", "hse06_gap_eV": 9.63, "r2scan_rvv10_gap_without_spin_orbit_coupling_eV": 8.14, "spin_orbit_coupling_included": false, "bare_ionisation_energy_eV": 10.64, "bare_electron_affinity_eV": 1.01}, "film": {"formula": "InN", "space_group": "P6_3mc", "lattice_lengths_A": [3.54, 3.54, 5.723], "face": "(10-10)", "cells_in_the_ending": 1, "outer_planes_before_relaxing": "InN, InN at 1.0 Å", "on_the_relaxed_bare_face": "each element's outermost atom lies at a depth of 0.0 Å for N and 0.3 Å for In", "note": "The lattice lengths are the unstrained crystal's, and the bare levels the strained film's.", "hse06_gap_eV": 0.68, "r2scan_rvv10_gap_without_spin_orbit_coupling_eV": 0.04, "spin_orbit_coupling_included": true, "bare_ionisation_energy_eV": 5.9, "bare_electron_affinity_eV": 5.21}, "fit": "4 cells of InN(10-10) on 3 of MgF₂(101), with [0001] along [10-1], in 75.6 Å² and 272 atoms; the film is strained by −2.8% and −4.0% in the plane and +3.3% along its normal", "values": {"valence_offset_eV": 4.4, "conduction_offset_eV": -4.55, "work_of_separation_J_per_m2": 0.68, "shortest_distance_across_A": 2.16, "interface_dipole_eV": -0.34, "alignment": "straddling (type I), with the lower conduction edge in InN and the higher valence edge in InN"}, "standard_errors": {}, "definitions": {"valence_offset_eV": "The film's valence edge less the substrate's.", "conduction_offset_eV": "The film's conduction edge less the substrate's.", "work_of_separation_J_per_m2": "The energy to part the interface into two relaxed slabs, with the film still strained.", "shortest_distance_across_A": "The shortest distance between an atom of the substrate and one of the film.", "interface_dipole_eV": "How far joining raises the film's levels against the substrate's, from where a common vacuum level puts them."}, "search": ["the learned potential PET-MAD, with D3's dispersion, relaxed 32 placings, and has a work of separation of 0.64 J/m² for this one", "MgF₂ ends, before relaxing and in one cell of its face, in F₂, Mg₂ at 0.8 Å, F₂ at 1.5 Å, F₂ at 2.5 Å", "InN ends, before relaxing and in one cell of its face, in InN, InN at 1.0 Å"], "other_endings": [], "bonding": "shortest distance across 2.16 Å (N–Mg, the film's atom first); contacts within 1.17 times their covalent radii and 0.7 Å of both atoms' shortest: N–Mg 4.0 per nm² at 2.16–2.31 Å, In–F 1.3 per nm² at 2.32 Å", "structure": {"cell_A": [[0.0, 5.495, 0.0], [-13.759, 0.0, 0.0], [0.0, 0.0, 57.6]], "symbols": "F F Mg Mg F F F F Mg Mg F F F F Mg Mg F F F F Mg Mg F F F F Mg Mg F F F F Mg Mg F F F F Mg Mg F F F F Mg Mg F F F F Mg Mg F F F F Mg Mg F F F F Mg Mg F F F F Mg Mg F F F F Mg Mg F F F F Mg Mg F F F F Mg Mg F F F F Mg Mg F F F F Mg Mg F F F F Mg Mg F F F F Mg Mg F F F F Mg Mg F F F F Mg Mg F F F F Mg Mg F F F F Mg Mg F F F F Mg Mg F F In N In N In N In N In N In N In N In N In N In N In N In N In N In N In N In N In N In N In N In N In N In N In N In N In N In N In N In N In N In N In N In N In N In N In N In N In N In N In N In N In N In N In N In N In N In N In N In N In N In N In N In N In N In N In N In N In N In N In N In N In N In N In N In N", "substrate_atoms": 144, "positions_from_the_learned_potential_A": [[-7.79, 5.0, 6.66], [-8.26, 2.26, 6.66], [-9.04, 0.72, 7.44], [-7.01, 3.47, 7.44], [-5.99, 1.84, 8.11], [-5.48, 4.58, 8.11], [-7.78, 3.35, 9.23], [-8.27, 0.6, 9.23], [-9.19, 4.5, 9.94], [-6.86, 1.75, 9.94], [-5.98, 0.16, 10.71], [-5.48, 2.9, 10.71], [-7.78, 1.68, 11.72], [-8.27, 4.43, 11.72], [-9.17, 2.84, 12.48], [-6.88, 0.09, 12.48], [-5.97, 4.0, 13.25], [-5.49, 1.25, 13.25], [-7.78, 0.01, 14.25], [-8.27, 2.76, 14.25], [-9.17, 1.17, 15.01], [-6.88, 3.92, 15.01], [-5.97, 2.33, 15.78], [-5.49, 5.08, 15.78], [-7.78, 3.84, 16.77], [-8.27, 1.1, 16.77], [-9.17, 5.0, 17.54], [-6.88, 2.25, 17.54], [-5.97, 0.66, 18.3], [-5.49, 3.41, 18.3], [-7.78, 2.18, 19.3], [-8.27, 4.92, 19.3], [-9.17, 3.33, 20.06], [-6.88, 0.59, 20.06], [-6.0, 4.46, 20.78], [-5.48, 1.74, 20.82], [-7.76, 0.51, 21.85], [-8.29, 3.29, 21.85], [-9.17, 1.71, 22.56], [-6.84, 4.35, 22.55], [-5.98, 2.76, 23.39], [-5.45, 0.06, 23.15], [-7.53, 4.4, 24.41], [-8.27, 1.64, 24.4], [-9.08, 5.42, 24.82], [-6.78, 2.66, 25.32], [-6.08, 0.86, 25.86], [-5.34, 3.94, 25.81], [-3.21, 5.0, 6.66], [-3.68, 2.26, 6.66], [-4.46, 0.72, 7.44], [-2.42, 3.47, 7.44], [-1.4, 1.84, 8.11], [-0.9, 4.58, 8.11], [-3.2, 3.35, 9.23], [-3.68, 0.6, 9.23], [-4.61, 4.5, 9.94], [-2.27, 1.75, 9.94], [-1.4, 0.16, 10.71], [-0.9, 2.9, 10.71], [-3.2, 1.68, 11.72], [-3.68, 4.43, 11.72], [-4.59, 2.84, 12.48], [-2.29, 0.09, 12.48], [-1.39, 4.0, 13.25], [-0.9, 1.25, 13.25], [-3.2, 0.01, 14.25], [-3.68, 2.76, 14.25], [-4.59, 1.17, 15.01], [-2.29, 3.92, 15.01], [-1.39, 2.33, 15.78], [-0.9, 5.08, 15.78], [-3.2, 3.84, 16.77], [-3.68, 1.1, 16.77], [-4.59, 5.0, 17.54], [-2.29, 2.25, 17.54], [-1.39, 0.66, 18.3], [-0.9, 3.41, 18.3], [-3.2, 2.18, 19.3], [-3.68, 4.92, 19.3], [-4.59, 3.33, 20.06], [-2.29, 0.59, 20.06], [-1.41, 4.47, 20.81], [-0.89, 1.75, 20.85], [-3.16, 0.53, 21.86], [-3.69, 3.29, 21.84], [-4.55, 1.7, 22.57], [-2.26, 4.38, 22.61], [-1.4, 2.8, 23.45], [-0.83, 0.06, 23.23], [-3.18, 4.36, 24.4], [-3.78, 1.6, 24.42], [-4.69, 5.44, 24.88], [-2.39, 2.71, 25.39], [-1.43, 1.11, 25.77], [-1.04, 4.14, 25.87], [-12.38, 5.0, 6.66], [-12.85, 2.26, 6.66], [-13.63, 0.72, 7.44], [-11.6, 3.47, 7.44], [-10.57, 1.84, 8.11], [-10.07, 4.58, 8.11], [-12.37, 3.35, 9.23], [-12.86, 0.6, 9.23], [-0.02, 4.5, 9.94], [-11.45, 1.75, 9.94], [-10.57, 0.16, 10.71], [-10.07, 2.9, 10.71], [-12.37, 1.68, 11.72], [-12.85, 4.43, 11.72], [0.0, 2.84, 12.48], [-11.47, 0.09, 12.48], [-10.56, 4.0, 13.25], [-10.08, 1.25, 13.25], [-12.37, 0.01, 14.25], [-12.85, 2.76, 14.25], [0.0, 1.17, 15.01], [-11.47, 3.92, 15.01], [-10.56, 2.33, 15.78], [-10.08, 5.08, 15.78], [-12.37, 3.84, 16.77], [-12.85, 1.1, 16.77], [0.0, 5.0, 17.54], [-11.47, 2.25, 17.54], [-10.56, 0.66, 18.3], [-10.08, 3.41, 18.3], [-12.37, 2.18, 19.3], [-12.85, 4.92, 19.3], [0.0, 3.33, 20.06], [-11.47, 0.59, 20.06], [-10.59, 4.46, 20.84], [-10.06, 1.74, 20.81], [-12.33, 0.54, 21.88], [-12.89, 3.31, 21.87], [-13.73, 1.73, 22.64], [-11.49, 4.38, 22.67], [-10.58, 2.77, 23.42], [-10.04, 0.06, 23.21], [-12.28, 4.33, 24.6], [-12.76, 1.59, 24.5], [-0.09, 0.02, 24.96], [-11.19, 2.59, 25.44], [-10.45, 0.74, 25.89], [-9.67, 3.86, 25.6], [-10.48, 1.95, 50.63], [-10.47, 5.44, 50.94], [-8.75, 4.89, 49.86], [-8.76, 2.77, 49.76], [-12.2, 2.12, 47.67], [-12.2, 5.49, 47.75], [-10.48, 4.9, 46.63], [-10.48, 2.76, 46.61], [-10.47, 2.14, 44.56], [-10.47, 0.0, 44.57], [-8.75, 4.89, 43.46], [-8.75, 2.75, 43.45], [-12.19, 2.14, 41.39], [-12.19, 0.0, 41.4], [-10.47, 4.89, 40.29], [-10.47, 2.75, 40.28], [-10.47, 2.14, 38.22], [-10.47, 0.0, 38.23], [-8.75, 4.89, 37.12], [-8.75, 2.75, 37.11], [-12.19, 2.14, 35.06], [-12.19, 0.0, 35.07], [-10.47, 4.89, 33.96], [-10.47, 2.75, 33.94], [-10.4, 2.15, 31.9], [-10.42, 0.01, 31.9], [-8.74, 4.91, 30.74], [-8.75, 2.76, 30.69], [-12.19, 2.1, 28.89], [-12.19, 5.48, 28.81], [-10.5, 4.84, 27.72], [-10.67, 2.77, 27.64], [-0.16, 1.95, 50.63], [-0.16, 5.44, 50.94], [-12.19, 4.89, 49.86], [-12.2, 2.77, 49.76], [-1.88, 2.12, 47.67], [-1.88, 5.49, 47.75], [-0.16, 4.9, 46.63], [-0.16, 2.76, 46.61], [-0.16, 2.14, 44.56], [-0.16, 0.0, 44.57], [-12.19, 4.89, 43.46], [-12.19, 2.75, 43.45], [-1.88, 2.14, 41.39], [-1.88, 0.0, 41.4], [-0.16, 4.89, 40.29], [-0.16, 2.75, 40.28], [-0.16, 2.14, 38.22], [-0.16, 0.0, 38.23], [-12.19, 4.89, 37.12], [-12.19, 2.75, 37.11], [-1.88, 2.14, 35.06], [-1.88, 0.0, 35.07], [-0.16, 4.89, 33.96], [-0.16, 2.75, 33.94], [-0.18, 2.13, 31.91], [-0.15, 5.49, 31.92], [-12.16, 4.86, 30.88], [-12.18, 2.74, 30.92], [-1.88, 2.06, 28.76], [-1.89, 5.45, 28.88], [-0.18, 4.64, 28.0], [-0.11, 2.61, 27.86], [-3.6, 1.95, 50.63], [-3.6, 5.44, 50.94], [-1.87, 4.89, 49.86], [-1.88, 2.77, 49.76], [-5.32, 2.12, 47.67], [-5.32, 5.49, 47.75], [-3.6, 4.9, 46.63], [-3.6, 2.76, 46.61], [-3.6, 2.14, 44.56], [-3.6, 0.0, 44.57], [-1.88, 4.89, 43.46], [-1.88, 2.75, 43.45], [-5.32, 2.14, 41.39], [-5.31, 0.0, 41.4], [-3.6, 4.89, 40.29], [-3.6, 2.75, 40.28], [-3.6, 2.14, 38.22], [-3.6, 0.0, 38.23], [-1.88, 4.89, 37.12], [-1.88, 2.75, 37.11], [-5.32, 2.14, 35.06], [-5.31, 0.0, 35.07], [-3.6, 4.89, 33.96], [-3.6, 2.75, 33.94], [-3.66, 2.15, 31.88], [-3.64, 0.01, 31.92], [-1.89, 4.84, 30.93], [-1.91, 2.71, 30.83], [-5.32, 2.18, 28.49], [-5.28, 0.06, 28.73], [-3.55, 4.68, 27.93], [-3.46, 2.67, 27.45], [-7.04, 1.95, 50.63], [-7.04, 5.44, 50.94], [-5.31, 4.89, 49.86], [-5.32, 2.77, 49.76], [-8.76, 2.12, 47.67], [-8.76, 5.49, 47.75], [-7.04, 4.9, 46.63], [-7.04, 2.76, 46.61], [-7.04, 2.14, 44.56], [-7.03, 0.0, 44.57], [-5.31, 4.89, 43.46], [-5.31, 2.75, 43.45], [-8.75, 2.14, 41.39], [-8.75, 0.0, 41.4], [-7.03, 4.89, 40.29], [-7.03, 2.75, 40.28], [-7.04, 2.14, 38.22], [-7.03, 0.0, 38.23], [-5.31, 4.89, 37.12], [-5.31, 2.75, 37.11], [-8.75, 2.14, 35.06], [-8.75, 0.0, 35.07], [-7.03, 4.89, 33.96], [-7.03, 2.75, 33.94], [-7.03, 2.17, 31.83], [-7.05, 0.03, 31.89], [-5.34, 4.89, 30.8], [-5.32, 2.75, 30.64], [-8.83, 2.22, 28.55], [-8.73, 0.08, 28.64], [-6.96, 4.88, 27.69], [-7.11, 2.81, 27.46]], "relaxed_positions_A": [[-7.79, 5.0, 6.66], [-8.26, 2.26, 6.66], [-9.04, 0.72, 7.44], [-7.01, 3.47, 7.44], [-5.99, 1.84, 8.11], [-5.48, 4.58, 8.11], [-7.78, 3.35, 9.23], [-8.27, 0.6, 9.23], [-9.19, 4.5, 9.94], [-6.86, 1.75, 9.94], [-5.98, 0.16, 10.71], [-5.48, 2.9, 10.71], [-7.78, 1.68, 11.72], [-8.27, 4.43, 11.72], [-9.17, 2.84, 12.48], [-6.88, 0.09, 12.48], [-5.97, 4.0, 13.25], [-5.49, 1.25, 13.25], [-7.78, 0.01, 14.25], [-8.27, 2.76, 14.25], [-9.17, 1.17, 15.01], [-6.88, 3.92, 15.01], [-5.97, 2.33, 15.78], [-5.49, 5.08, 15.78], [-7.78, 3.84, 16.77], [-8.27, 1.1, 16.77], [-9.17, 5.0, 17.54], [-6.88, 2.25, 17.54], [-5.97, 0.66, 18.3], [-5.49, 3.41, 18.3], [-7.78, 2.18, 19.3], [-8.27, 4.92, 19.3], [-9.17, 3.33, 20.06], [-6.88, 0.59, 20.06], [-6.01, 4.46, 20.78], [-5.48, 1.74, 20.82], [-7.76, 0.51, 21.85], [-8.28, 3.28, 21.84], [-9.17, 1.71, 22.57], [-6.84, 4.35, 22.56], [-5.99, 2.75, 23.39], [-5.44, 0.05, 23.15], [-7.53, 4.4, 24.4], [-8.27, 1.63, 24.4], [-9.08, 5.42, 24.83], [-6.79, 2.66, 25.34], [-6.11, 0.85, 25.86], [-5.33, 3.93, 25.8], [-3.21, 5.0, 6.66], [-3.68, 2.26, 6.66], [-4.46, 0.72, 7.44], [-2.42, 3.47, 7.44], [-1.4, 1.84, 8.11], [-0.9, 4.58, 8.11], [-3.2, 3.35, 9.23], [-3.68, 0.6, 9.23], [-4.61, 4.5, 9.94], [-2.27, 1.75, 9.94], [-1.4, 0.16, 10.71], [-0.9, 2.9, 10.71], [-3.2, 1.68, 11.72], [-3.68, 4.43, 11.72], [-4.59, 2.84, 12.48], [-2.29, 0.09, 12.48], [-1.39, 4.0, 13.25], [-0.9, 1.25, 13.25], [-3.2, 0.01, 14.25], [-3.68, 2.76, 14.25], [-4.59, 1.17, 15.01], [-2.29, 3.92, 15.01], [-1.39, 2.33, 15.78], [-0.9, 5.08, 15.78], [-3.2, 3.84, 16.77], [-3.68, 1.1, 16.77], [-4.59, 5.0, 17.54], [-2.29, 2.25, 17.54], [-1.39, 0.66, 18.3], [-0.9, 3.41, 18.3], [-3.2, 2.18, 19.3], [-3.68, 4.92, 19.3], [-4.59, 3.33, 20.06], [-2.29, 0.59, 20.06], [-1.42, 4.46, 20.81], [-0.88, 1.74, 20.85], [-3.15, 0.53, 21.85], [-3.7, 3.29, 21.83], [-4.55, 1.7, 22.58], [-2.26, 4.38, 22.62], [-1.4, 2.8, 23.44], [-0.82, 0.06, 23.22], [-3.18, 4.36, 24.39], [-3.79, 1.61, 24.43], [-4.7, 5.44, 24.88], [-2.4, 2.71, 25.41], [-1.45, 1.11, 25.76], [-1.05, 4.14, 25.87], [-12.38, 5.0, 6.66], [-12.85, 2.26, 6.66], [-13.63, 0.72, 7.44], [-11.6, 3.47, 7.44], [-10.57, 1.84, 8.11], [-10.07, 4.58, 8.11], [-12.37, 3.35, 9.23], [-12.86, 0.6, 9.23], [-0.02, 4.5, 9.94], [-11.45, 1.75, 9.94], [-10.57, 0.16, 10.71], [-10.07, 2.9, 10.71], [-12.37, 1.68, 11.72], [-12.85, 4.43, 11.72], [0.0, 2.84, 12.48], [-11.47, 0.09, 12.48], [-10.56, 4.0, 13.25], [-10.08, 1.25, 13.25], [-12.37, 0.01, 14.25], [-12.85, 2.76, 14.25], [0.0, 1.17, 15.01], [-11.47, 3.92, 15.01], [-10.56, 2.33, 15.78], [-10.08, 5.08, 15.78], [-12.37, 3.84, 16.77], [-12.85, 1.1, 16.77], [0.0, 5.0, 17.54], [-11.47, 2.25, 17.54], [-10.56, 0.66, 18.3], [-10.08, 3.41, 18.3], [-12.37, 2.18, 19.3], [-12.85, 4.92, 19.3], [0.0, 3.33, 20.06], [-11.47, 0.59, 20.06], [-10.6, 4.45, 20.84], [-10.06, 1.74, 20.81], [-12.33, 0.54, 21.88], [-12.89, 3.31, 21.87], [-13.72, 1.73, 22.65], [-11.49, 4.38, 22.68], [-10.59, 2.76, 23.41], [-10.02, 0.05, 23.21], [-12.29, 4.33, 24.6], [-12.76, 1.59, 24.49], [-0.09, 0.02, 24.97], [-11.19, 2.58, 25.46], [-10.47, 0.73, 25.88], [-9.66, 3.84, 25.59], [-10.48, 1.95, 50.64], [-10.48, 5.43, 50.96], [-8.76, 4.89, 49.88], [-8.76, 2.76, 49.77], [-12.2, 2.12, 47.68], [-12.2, 5.48, 47.76], [-10.48, 4.9, 46.65], [-10.48, 2.76, 46.62], [-10.48, 2.14, 44.57], [-10.48, 0.0, 44.58], [-8.76, 4.89, 43.47], [-8.76, 2.75, 43.46], [-12.2, 2.14, 41.41], [-12.2, 0.0, 41.42], [-10.48, 4.89, 40.3], [-10.48, 2.75, 40.29], [-10.48, 2.14, 38.24], [-10.48, 0.0, 38.25], [-8.76, 4.89, 37.14], [-8.76, 2.75, 37.13], [-12.2, 2.14, 35.07], [-12.2, 0.0, 35.08], [-10.48, 4.89, 33.97], [-10.48, 2.75, 33.96], [-10.4, 2.15, 31.91], [-10.42, 0.01, 31.91], [-8.74, 4.91, 30.74], [-8.75, 2.76, 30.7], [-12.19, 2.1, 28.91], [-12.19, 5.47, 28.82], [-10.5, 4.83, 27.73], [-10.67, 2.76, 27.64], [-0.16, 1.95, 50.64], [-0.16, 5.43, 50.96], [-12.2, 4.89, 49.88], [-12.2, 2.76, 49.77], [-1.88, 2.12, 47.68], [-1.88, 5.48, 47.76], [-0.16, 4.9, 46.65], [-0.16, 2.76, 46.62], [-0.16, 2.14, 44.57], [-0.16, 0.0, 44.58], [-12.2, 4.89, 43.47], [-12.2, 2.75, 43.46], [-1.88, 2.14, 41.41], [-1.88, 0.0, 41.42], [-0.16, 4.89, 40.3], [-0.16, 2.75, 40.29], [-0.16, 2.14, 38.24], [-0.16, 0.0, 38.25], [-12.2, 4.89, 37.14], [-12.2, 2.75, 37.13], [-1.88, 2.14, 35.07], [-1.88, 0.0, 35.08], [-0.16, 4.89, 33.97], [-0.16, 2.75, 33.96], [-0.18, 2.13, 31.93], [-0.15, 5.49, 31.93], [-12.17, 4.86, 30.89], [-12.18, 2.74, 30.95], [-1.87, 2.05, 28.76], [-1.89, 5.44, 28.89], [-0.18, 4.62, 28.0], [-0.11, 2.59, 27.84], [-3.6, 1.95, 50.64], [-3.6, 5.43, 50.96], [-1.88, 4.89, 49.88], [-1.88, 2.76, 49.77], [-5.32, 2.12, 47.68], [-5.32, 5.48, 47.76], [-3.6, 4.9, 46.65], [-3.6, 2.76, 46.62], [-3.6, 2.14, 44.57], [-3.6, 0.0, 44.58], [-1.88, 4.89, 43.47], [-1.88, 2.75, 43.46], [-5.32, 2.14, 41.41], [-5.32, 0.0, 41.42], [-3.6, 4.89, 40.3], [-3.6, 2.75, 40.29], [-3.6, 2.14, 38.24], [-3.6, 0.0, 38.25], [-1.88, 4.89, 37.14], [-1.88, 2.75, 37.13], [-5.32, 2.14, 35.07], [-5.32, 0.0, 35.08], [-3.6, 4.89, 33.97], [-3.6, 2.75, 33.96], [-3.66, 2.14, 31.89], [-3.64, 0.0, 31.93], [-1.89, 4.84, 30.93], [-1.91, 2.71, 30.84], [-5.32, 2.18, 28.5], [-5.27, 0.06, 28.74], [-3.55, 4.68, 27.93], [-3.47, 2.66, 27.46], [-7.04, 1.95, 50.64], [-7.04, 5.43, 50.96], [-5.32, 4.89, 49.88], [-5.32, 2.76, 49.77], [-8.76, 2.12, 47.68], [-8.76, 5.48, 47.76], [-7.04, 4.9, 46.65], [-7.04, 2.76, 46.62], [-7.04, 2.14, 44.57], [-7.04, 0.0, 44.58], [-5.32, 4.89, 43.47], [-5.32, 2.75, 43.46], [-8.76, 2.14, 41.41], [-8.76, 0.0, 41.42], [-7.04, 4.89, 40.3], [-7.04, 2.75, 40.29], [-7.04, 2.14, 38.24], [-7.04, 0.0, 38.25], [-5.32, 4.89, 37.14], [-5.32, 2.75, 37.13], [-8.76, 2.14, 35.07], [-8.76, 0.0, 35.08], [-7.04, 4.89, 33.97], [-7.04, 2.75, 33.96], [-7.04, 2.17, 31.85], [-7.05, 0.02, 31.9], [-5.34, 4.89, 30.81], [-5.32, 2.75, 30.66], [-8.84, 2.23, 28.56], [-8.73, 0.08, 28.64], [-6.96, 4.88, 27.69], [-7.11, 2.82, 27.47]], "largest_force_eV_per_A": 0.078}, "notes_on_the_results": {"warnings": ["r²SCAN all but closes InN's gap, so its edges are less sure."]}, "run_times": ["structure search with the learned potential PET-MAD and D3 (272 atoms): 572 s on 16 vCPUs (AMD EPYC).", "r²SCAN+rVV10 potentials and edges of a bulk crystal in our DFT code, 2 runs (4 to 6 atoms): 3 to 4 s each on 16 vCPUs (AMD EPYC).", "HSE06 band edges of a bulk crystal in our DFT code, 2 runs (4 to 6 atoms): 5 to 6 s each on 16 vCPUs (AMD EPYC, Intel Xeon).", "r²SCAN+rVV10 relaxation of a slab in our DFT code, 3 runs (128 to 272 atoms): 162 to 532 s each on 16 vCPUs (AMD EPYC).", "r²SCAN+rVV10 single point of a slab in our DFT code, 3 runs (128 to 272 atoms): 82 to 418 s each on 16 vCPUs (AMD EPYC)."]}